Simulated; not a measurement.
{"formula": "Fr2Li3I5", "space_group": "C2/m", "property": "Bader charges", "method": {"name": "r²SCAN+rVV10, with Bader's analysis of the density", "program": "our DFT code", "known_error": "In our tests on over 100 crystals, our DFT code's and VASP's mean charges of an element differed by 0.01 e in the median, and by about 0.3 e at most, in perchlorates, where our DFT code's match a calculation with all the electrons."}, "notes": ["A Bader charge is not an oxidation state: in a salt it's usually smaller, and in an alloy it also counts how the atoms share the space.", "Our own script averages the atoms' charges, and gives any maximum of the density on a bond between two like atoms of a non-metal or metalloid to those atoms.", "The values leave out spin–orbit coupling.", "The remaining notes are on the crystal's structure and ground state.", "Nearly all the compounds of Fr from which the hull is built are copies of like elements' compounds, so a missing competing phase is likelier than usual.", "The gap of a halide in r²SCAN+rVV10 is typically 25 to 35% too narrow, by our tests.", "With spin–orbit coupling a gap in r²SCAN+rVV10 is usually too narrow, so it needn't be nearer the real one than the gap without."], "structure": {"cell": {"a": 17.014, "b": 4.657, "c": 10.881, "beta": 115.31}, "sites": [["Fr", "4i", 0.186, 0, 0.7251], ["Li", "2a", 0, 0, 0], ["Li", "4i", 0.4511, 0, 0.7079], ["I", "2d", 0, 0.5, 0.5], ["I", "4i", 0.1378, 0, 0.3066], ["I", "4i", 0.3995, 0, 0.0588]], "relaxed_in": "r²SCAN+rVV10", "starting_structure": "a guess, made by putting other elements into another crystal's structure, with its cell estimated from like compounds, by learned potentials and a fit to DFT's volumes"}, "values": {"mean_charges_e": {"Fr": 0.82, "Li": 0.9, "I": -0.87}, "mean_basin_volumes_Å3": {"Fr": 44.7, "Li": 4.2, "I": 57.2}}, "ground_state": {"method": "r²SCAN+rVV10", "program": "our DFT code", "energy_above_hull_meV_per_atom": 5, "magnetic_order": "none"}, "run_times": {"this_property": ["Our DFT code, r²SCAN+rVV10 single point with Bader charges (10 atoms, 108 k-points): 17 s on 16 vCPUs (Intel Xeon)."]}}